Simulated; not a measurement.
{"material": "P6/mmm VB₂(10-11) on P6₃/mmc Li₃As(10-10)", "family": "metals on semiconductors and insulators", "design": {"substrate": "Li3As", "film": "VB2", "fit": 1}, "method": "One abrupt interface between two stoichiometric slabs in vacuum, at 0 K, with the film strained to the substrate. Indices are on the axes of each space group's standard setting. Each crystal was relaxed beforehand in r²SCAN+rVV10 in VASP. The learned potential PET-MAD ranked its faces and endings, and with D3 chose the arrangement, and but for magnetic metals and some other magnets set the film's thinning and inner displacements and each slab's far face, which DFT holds as they are. r²SCAN+rVV10 in our DFT code (PAW, 480 eV, dipole correction) relaxed up to 6 Å on each side of the interface, and the same atoms of each slab alone, for up to three pairs of endings. The values are those of the pair with the highest work of separation less the cost of its two cuts, which is the potential's less what the bare slabs gain in DFT. Band edges are those of the unstrained bulk crystals in HSE06, plus any spin–orbit shift from r²SCAN in VASP, lined up by the atoms' potentials in each slab's middle, and followed to the interface along any field there.", "check_against_measurements": {"summary": "The barriers were compared with published measurements on 249 pairs, whatever face was measured and with a pair's two barriers related by its measured gap, and were 0.45 eV off for electrons and 0.53 for holes (root mean square), with the largest misses on wide gaps. Their differences between two substrates under one metal beat predicting none, though for electrons only narrowly without the gaps of over 5 eV, but those between two metals on one substrate didn't: they were 0.44 eV off against 0.38, though 70% of those measured at 0.2 eV or more had the right sign. The works were compared with those of 62 pairs, mostly from liquid drops on ceramics or glass and then raised by 28% (the median by which the solid metals' calculated surface energies exceed their liquids' measured surface tensions), and were 0.76 J/m² too high on average, most of all on nitrides, SiC and diamond, and their differences were worse than predicting none (1.04 against 0.54 J/m²). The dipole is unchecked. Where two metals' barriers were calculated to differ by 0.65 eV or more, the measured difference was typically a third of that, so a ranking of metals is the calculation's, and may not hold in real contacts. The 25 electron barriers that were calculated at 0.6 eV or less, with 1.5 eV or more for holes, were 0.5 eV too low on average. About a fifth of the library was added after this comparison: most of its magnets, ordered alloys and semimetals, every crystal of over 24 atoms, and those with Pr, Nd or a noble gas. Eleven electron barriers with those metals, seven of them Cr's, were then 0.77 eV off, or 0.43 without Cr on BN, which was 2.2 eV too low. Three more were stopped unfinished.", "properties": {"electron barrier": {"bar": "missed, with an error in a change of substrate of 0.63 eV, against a bar of 0.40 and 1.31 for predicting no change", "least_change_taken_as_resolved": "0.65 eV"}, "hole barrier": {"bar": "missed, with an error in a change of substrate of 0.80 eV, against a bar of 0.40 and 1.71 for predicting no change", "least_change_taken_as_resolved": "0.8 eV"}}, "failed": {"a barrier's change between two metals on one substrate": "an error of 0.44 eV, against a bar of 0.40 and 0.38 for predicting no change", "work of separation": "an error in a change of 1.04 J/m², against a bar of 0.45 and 0.54 for predicting no change"}}, "known_limit": "Against measurements of liquid metals on crystals with a gap, this method's works of separation did worse than predicting no change. They are those of ideal, clean faces, and can be many times the measured ones, above all on diamond, SiC and nitrides.", "warnings": ["Nothing tests how far the two crystals would react in time, or whether this interface could be grown. Other faces, endings or oxygen contents can give very different values."], "caution": "Some of these results are doubtful; see the notes after them.", "substrate": {"formula": "Li3As", "space_group": "P6_3/mmc", "lattice_lengths_A": [4.345, 4.345, 7.748], "face": "(10-10)", "cells_in_the_ending": 1, "outer_planes_before_relaxing": "Li, Li₂As at 1.3 Å, Li₂As at 2.5 Å (the cut goes through a plane of Li₂, and leaves it partly filled, with Li)", "on_the_relaxed_bare_face": "each element's outermost atom lies at a depth of 0.0 Å for Li and 1.2 Å for As", "hse06_gap_eV": 1.08, "r2scan_rvv10_gap_without_spin_orbit_coupling_eV": 0.99, "spin_orbit_coupling_included": true, "bare_ionisation_energy_eV": 3.25, "bare_electron_affinity_eV": 2.17}, "film": {"formula": "VB2", "space_group": "P6/mmm", "lattice_lengths_A": [2.986, 2.986, 3.008], "face": "(10-11)", "cells_in_the_ending": 1, "outer_planes_before_relaxing": "B, V at 0.3 Å, B at 0.7 Å, B at 2.0 Å", "on_the_relaxed_bare_face": "each element's outermost atom lies at a depth of 0.0 Å for B and 0.4 Å for V", "note": "The lattice lengths are the unstrained crystal's, and the bare levels the strained film's.", "bare_work_function_eV": 4.75}, "fit": "6 cells of VB₂(10-11) on 2 of Li₃As(10-10), with [10-1-2] along [0001], in 67.3 Å² and 204 atoms; the film is strained by −2.3% and −3.0% in the plane and +1.2% along its normal", "values": {"electron_barrier_eV": -0.04, "hole_barrier_eV": 1.12, "work_of_separation_J_per_m2": 1.2, "shortest_distance_across_A": 2.18, "interface_dipole_eV": 2.62}, "standard_errors": {"electron_barrier_eV": 0.2, "hole_barrier_eV": 0.2, "interface_dipole_eV": 0.2}, "definitions": {"electron_barrier_eV": "The substrate's conduction edge less the Fermi level.", "hole_barrier_eV": "The Fermi level less the substrate's valence edge.", "work_of_separation_J_per_m2": "The energy to part the interface into two relaxed slabs, with the film still strained.", "shortest_distance_across_A": "The shortest distance between an atom of the substrate and one of the film.", "interface_dipole_eV": "How far joining raises the film's levels against the substrate's, from where a common vacuum level puts them.", "standard_errors": "Rough allowances for tied endings, a field in a slab, charge in r²SCAN's bands or a semimetal's gap on the k-mesh. They aren't statistical, and leave out the method's own error."}, "search": ["the learned potential PET-MAD, with D3's dispersion, relaxed 32 placings, and has a work of separation of 1.62 J/m² for this one", "Li₃As ends, before relaxing and in one cell of its face, in Li, Li₂As at 1.3 Å, Li₂As at 2.5 Å (the cut goes through a plane of Li₂, and leaves it partly filled, with Li)", "VB₂ ends, before relaxing and in one cell of its face, in B, V at 0.3 Å, B at 0.7 Å, B at 2.0 Å"], "other_endings": [], "bonding": "shortest distance across 2.18 Å (B–As, the film's atom first); contacts within 1.17 times their covalent radii and 0.7 Å of both atoms' shortest: B–As 3.0 per nm² at 2.18–2.20 Å, B–Li 20.8 per nm² at 2.19–2.43 Å, V–As 3.0 per nm² at 2.68 Å, V–Li 11.9 per nm² at 2.71–2.91 Å", "structure": {"cell_A": [[0.0, 7.748, 0.0], [-8.69, 0.0, 0.0], [0.0, 0.0, 48.0]], "symbols": "Li Li Li As Li Li As Li Li Li Li As Li Li As Li Li Li Li As Li Li As Li Li Li Li As Li Li As Li Li Li Li As Li Li As Li Li Li Li As Li Li As Li Li Li Li As Li Li As Li Li Li Li As Li Li As Li Li Li Li As Li Li As Li Li Li Li As Li Li As Li Li Li Li As Li Li As Li Li Li Li As Li Li As Li B V B B V B B V B B V B B V B B V B B V B B V B B V B B V B B V B B V B B V B B V B B V B B V B B V B B V B B V B B V B B V B B V B B V B B V B B V B B V B B V B B V B B V B B V B B V B B V B B V B B V B B V B B V B", "substrate_atoms": 96, "positions_from_the_learned_potential_A": [[-8.68, 5.81, 7.11], [-2.17, 3.29, 8.42], [-2.17, 0.58, 8.42], [-2.17, 5.81, 8.36], [-4.35, 4.53, 9.57], [-4.34, 7.09, 9.58], [-4.34, 1.93, 9.43], [-2.17, 5.81, 10.83], [-2.17, 1.93, 10.78], [-0.0, 3.22, 12.04], [-0.0, 0.65, 12.04], [-8.69, 5.81, 12.07], [-2.17, 4.53, 13.28], [-2.17, 7.1, 13.28], [-2.17, 1.94, 13.28], [-0.0, 5.81, 14.54], [-0.0, 1.94, 14.54], [-2.17, 3.22, 15.79], [-2.17, 0.65, 15.79], [-2.17, 5.81, 15.79], [-4.34, 4.53, 17.05], [-4.34, 7.1, 17.05], [-4.34, 1.94, 17.05], [-2.17, 5.81, 18.3], [-2.17, 1.94, 18.3], [-0.0, 3.22, 19.56], [-0.0, 0.65, 19.56], [-0.0, 5.81, 19.56], [-2.17, 4.53, 20.81], [-2.17, 7.1, 20.81], [-2.17, 1.94, 20.81], [-0.0, 5.81, 22.06], [-0.0, 1.94, 22.06], [-2.17, 3.22, 23.32], [-2.17, 0.65, 23.32], [-2.17, 5.81, 23.32], [-4.38, 4.5, 24.55], [-4.35, 7.0, 24.42], [-4.31, 1.89, 24.58], [-2.14, 5.7, 25.83], [-2.11, 2.57, 25.87], [-7.79, 3.47, 26.55], [-0.31, 0.89, 27.08], [-8.67, 5.9, 26.98], [-3.21, 4.42, 28.68], [-1.84, 6.97, 28.59], [-2.63, 1.88, 28.37], [-4.71, 7.46, 28.71], [-4.34, 5.81, 7.11], [-6.52, 3.29, 8.42], [-6.51, 0.58, 8.42], [-6.51, 5.81, 8.36], [-0.0, 4.53, 9.57], [-8.69, 7.09, 9.58], [-8.69, 1.93, 9.43], [-6.52, 5.81, 10.83], [-6.52, 1.93, 10.78], [-4.35, 3.22, 12.04], [-4.35, 0.65, 12.04], [-4.34, 5.81, 12.07], [-6.52, 4.53, 13.28], [-6.52, 7.1, 13.28], [-6.52, 1.94, 13.28], [-4.34, 5.81, 14.54], [-4.34, 1.94, 14.54], [-6.52, 3.22, 15.79], [-6.52, 0.65, 15.79], [-6.52, 5.81, 15.79], [-8.69, 4.53, 17.05], [-8.69, 7.1, 17.05], [-8.69, 1.94, 17.05], [-6.52, 5.81, 18.3], [-6.52, 1.94, 18.3], [-4.34, 3.22, 19.56], [-4.34, 0.65, 19.56], [-4.34, 5.81, 19.56], [-6.52, 4.53, 20.81], [-6.52, 7.1, 20.81], [-6.52, 1.94, 20.81], [-4.34, 5.81, 22.06], [-4.34, 1.94, 22.06], [-6.52, 3.22, 23.32], [-6.52, 0.65, 23.32], [-6.52, 5.81, 23.32], [-0.01, 4.62, 24.42], [-0.05, 7.13, 24.6], [-8.62, 1.98, 24.64], [-6.51, 5.94, 25.82], [-6.4, 1.18, 25.95], [-4.58, 3.05, 26.97], [-3.56, 0.41, 26.52], [-4.34, 5.75, 26.87], [-6.13, 4.71, 28.56], [-7.52, 7.29, 28.74], [-6.44, 2.01, 28.45], [-0.41, 4.06, 28.73], [-0.33, 7.6, 40.89], [-0.33, 2.15, 40.43], [-1.78, 0.48, 40.42], [-1.78, 1.49, 38.92], [-0.33, 7.59, 38.54], [-0.33, 2.06, 38.25], [-1.78, 7.02, 36.93], [-1.78, 1.48, 36.6], [-0.33, 7.57, 36.27], [-0.33, 0.92, 34.95], [-1.78, 7.01, 34.64], [-1.78, 1.47, 34.3], [-0.33, 6.43, 33.01], [-0.33, 0.91, 32.68], [-1.78, 7.0, 32.35], [-1.78, 0.27, 30.91], [-0.33, 6.38, 30.86], [-0.34, 0.85, 30.37], [-3.23, 7.6, 40.89], [-3.23, 2.15, 40.43], [-4.68, 0.48, 40.42], [-4.68, 1.49, 38.92], [-3.23, 7.59, 38.54], [-3.23, 2.06, 38.25], [-4.68, 7.02, 36.93], [-4.68, 1.48, 36.6], [-3.23, 7.57, 36.27], [-3.23, 0.92, 34.95], [-4.68, 7.01, 34.64], [-4.68, 1.47, 34.29], [-3.23, 6.44, 33.01], [-3.23, 0.92, 32.67], [-4.68, 7.02, 32.34], [-4.67, 0.3, 30.86], [-3.23, 6.38, 30.88], [-3.2, 0.8, 30.18], [-1.78, 3.72, 40.89], [-1.78, 6.02, 40.43], [-3.23, 4.35, 40.42], [-3.23, 5.37, 38.92], [-1.78, 3.72, 38.54], [-1.78, 5.93, 38.25], [-3.23, 3.15, 36.93], [-3.23, 5.36, 36.6], [-1.78, 3.7, 36.27], [-1.78, 4.79, 34.95], [-3.23, 3.13, 34.63], [-3.23, 5.34, 34.31], [-1.79, 2.56, 32.98], [-1.79, 4.76, 32.69], [-3.23, 3.1, 32.29], [-3.24, 4.18, 30.9], [-1.77, 2.51, 30.77], [-1.79, 4.83, 30.4], [-6.12, 7.6, 40.89], [-6.13, 2.15, 40.43], [-7.57, 0.48, 40.42], [-7.57, 1.49, 38.92], [-6.12, 7.59, 38.54], [-6.13, 2.06, 38.25], [-7.57, 7.02, 36.93], [-7.57, 1.48, 36.6], [-6.13, 7.57, 36.27], [-6.13, 0.92, 34.95], [-7.57, 7.01, 34.64], [-7.57, 1.47, 34.3], [-6.12, 6.44, 33.01], [-6.13, 0.91, 32.67], [-7.57, 7.0, 32.35], [-7.58, 0.29, 30.92], [-6.13, 6.38, 30.88], [-6.14, 0.81, 30.21], [-4.68, 3.72, 40.89], [-4.68, 6.02, 40.43], [-6.13, 4.35, 40.42], [-6.13, 5.37, 38.92], [-4.68, 3.72, 38.54], [-4.68, 5.93, 38.25], [-6.13, 3.15, 36.93], [-6.13, 5.36, 36.6], [-4.68, 3.7, 36.27], [-4.68, 4.79, 34.95], [-6.12, 3.13, 34.63], [-6.12, 5.34, 34.31], [-4.68, 2.55, 32.96], [-4.68, 4.77, 32.69], [-6.13, 3.1, 32.29], [-6.13, 4.19, 30.9], [-4.7, 2.53, 30.69], [-4.68, 4.83, 30.41], [-7.57, 3.72, 40.89], [-7.57, 6.02, 40.43], [-0.33, 4.35, 40.42], [-0.33, 5.37, 38.92], [-7.57, 3.72, 38.54], [-7.57, 5.93, 38.25], [-0.33, 3.15, 36.93], [-0.33, 5.36, 36.6], [-7.57, 3.7, 36.27], [-7.57, 4.79, 34.95], [-0.33, 3.13, 34.63], [-0.33, 5.34, 34.31], [-7.57, 2.56, 32.98], [-7.57, 4.77, 32.69], [-0.34, 3.12, 32.31], [-0.34, 4.17, 30.88], [-7.59, 2.51, 30.76], [-7.58, 4.83, 30.41]], "relaxed_positions_A": [[-8.68, 5.81, 7.11], [-2.17, 3.29, 8.42], [-2.17, 0.58, 8.42], [-2.17, 5.81, 8.36], [-4.35, 4.53, 9.57], [-4.34, 7.09, 9.58], [-4.34, 1.93, 9.43], [-2.17, 5.81, 10.83], [-2.17, 1.93, 10.78], [-0.0, 3.22, 12.04], [-0.0, 0.65, 12.04], [-8.69, 5.81, 12.07], [-2.17, 4.53, 13.28], [-2.17, 7.1, 13.28], [-2.17, 1.94, 13.28], [0.0, 5.81, 14.54], [0.0, 1.94, 14.54], [-2.17, 3.22, 15.79], [-2.17, 0.65, 15.79], [-2.17, 5.81, 15.79], [-4.34, 4.53, 17.05], [-4.34, 7.1, 17.05], [-4.34, 1.94, 17.05], [-2.17, 5.81, 18.3], [-2.17, 1.94, 18.3], [0.0, 3.22, 19.56], [0.0, 0.65, 19.56], [0.0, 5.81, 19.56], [-2.17, 4.53, 20.81], [-2.17, 7.1, 20.81], [-2.17, 1.94, 20.81], [0.0, 5.81, 22.06], [0.0, 1.94, 22.06], [-2.17, 3.22, 23.32], [-2.17, 0.65, 23.32], [-2.17, 5.81, 23.32], [-4.38, 4.49, 24.59], [-4.35, 6.99, 24.43], [-4.3, 1.89, 24.56], [-2.13, 5.68, 25.83], [-2.1, 2.6, 25.92], [-7.77, 3.42, 26.58], [-0.3, 0.83, 27.1], [-8.66, 5.83, 26.95], [-3.21, 4.32, 28.73], [-1.9, 6.86, 28.52], [-2.56, 1.82, 28.34], [-4.74, 7.56, 28.7], [-4.34, 5.81, 7.11], [-6.52, 3.29, 8.42], [-6.51, 0.58, 8.42], [-6.51, 5.81, 8.36], [-0.0, 4.53, 9.57], [-8.69, 7.09, 9.58], [-8.69, 1.93, 9.43], [-6.52, 5.81, 10.83], [-6.52, 1.93, 10.78], [-4.35, 3.22, 12.04], [-4.35, 0.65, 12.04], [-4.34, 5.81, 12.07], [-6.52, 4.53, 13.28], [-6.52, 7.1, 13.28], [-6.52, 1.94, 13.28], [-4.34, 5.81, 14.54], [-4.34, 1.94, 14.54], [-6.52, 3.22, 15.79], [-6.52, 0.65, 15.79], [-6.52, 5.81, 15.79], [-8.69, 4.53, 17.05], [-8.69, 7.1, 17.05], [-8.69, 1.94, 17.05], [-6.52, 5.81, 18.3], [-6.52, 1.94, 18.3], [-4.34, 3.22, 19.56], [-4.34, 0.65, 19.56], [-4.34, 5.81, 19.56], [-6.52, 4.53, 20.81], [-6.52, 7.1, 20.81], [-6.52, 1.94, 20.81], [-4.34, 5.81, 22.06], [-4.34, 1.94, 22.06], [-6.52, 3.22, 23.32], [-6.52, 0.65, 23.32], [-6.52, 5.81, 23.32], [-0.0, 4.61, 24.46], [-0.04, 7.12, 24.62], [-8.63, 1.97, 24.62], [-6.48, 5.91, 25.86], [-6.39, 1.17, 25.95], [-4.57, 3.0, 27.02], [-3.53, 0.42, 26.51], [-4.3, 5.76, 26.91], [-6.14, 4.67, 28.6], [-7.51, 7.24, 28.75], [-6.53, 1.98, 28.42], [-0.41, 3.98, 28.76], [-0.35, 7.61, 40.97], [-0.35, 2.16, 40.51], [-1.79, 0.49, 40.51], [-1.79, 1.51, 39.0], [-0.35, 7.61, 38.63], [-0.35, 2.07, 38.33], [-1.8, 7.04, 37.01], [-1.8, 1.5, 36.69], [-0.35, 7.58, 36.35], [-0.35, 0.93, 35.04], [-1.8, 7.02, 34.72], [-1.8, 1.48, 34.36], [-0.35, 6.45, 33.07], [-0.34, 0.94, 32.74], [-1.8, 7.03, 32.41], [-1.8, 0.3, 30.95], [-0.35, 6.4, 30.91], [-0.35, 0.88, 30.41], [-3.24, 7.61, 40.97], [-3.24, 2.16, 40.51], [-4.69, 0.49, 40.51], [-4.69, 1.51, 39.0], [-3.24, 7.61, 38.63], [-3.24, 2.07, 38.33], [-4.69, 7.04, 37.01], [-4.69, 1.5, 36.69], [-3.24, 7.58, 36.35], [-3.24, 0.93, 35.04], [-4.69, 7.01, 34.73], [-4.69, 1.48, 34.36], [-3.25, 6.45, 33.07], [-3.25, 0.94, 32.73], [-4.69, 7.06, 32.39], [-4.68, 0.33, 30.9], [-3.25, 6.4, 30.92], [-3.21, 0.86, 30.21], [-1.79, 3.74, 40.97], [-1.79, 6.03, 40.51], [-3.24, 4.37, 40.51], [-3.24, 5.38, 39.0], [-1.79, 3.73, 38.63], [-1.79, 5.95, 38.33], [-3.24, 3.16, 37.01], [-3.24, 5.37, 36.69], [-1.79, 3.71, 36.35], [-1.79, 4.8, 35.04], [-3.24, 3.15, 34.72], [-3.24, 5.35, 34.37], [-1.8, 2.57, 33.05], [-1.8, 4.79, 32.74], [-3.24, 3.13, 32.36], [-3.25, 4.2, 30.96], [-1.8, 2.51, 30.81], [-1.8, 4.84, 30.44], [-6.14, 7.61, 40.97], [-6.14, 2.16, 40.51], [-7.59, 0.49, 40.51], [-7.59, 1.51, 39.0], [-6.14, 7.61, 38.63], [-6.14, 2.07, 38.33], [-7.59, 7.04, 37.01], [-7.59, 1.5, 36.69], [-6.14, 7.58, 36.35], [-6.14, 0.93, 35.04], [-7.59, 7.02, 34.73], [-7.59, 1.48, 34.36], [-6.13, 6.45, 33.06], [-6.14, 0.94, 32.74], [-7.58, 7.03, 32.41], [-7.58, 0.31, 30.96], [-6.13, 6.4, 30.92], [-6.16, 0.85, 30.25], [-4.69, 3.74, 40.97], [-4.69, 6.03, 40.51], [-6.14, 4.37, 40.51], [-6.14, 5.38, 39.0], [-4.69, 3.73, 38.63], [-4.69, 5.95, 38.33], [-6.14, 3.16, 37.01], [-6.14, 5.37, 36.69], [-4.69, 3.71, 36.35], [-4.69, 4.8, 35.04], [-6.14, 3.15, 34.72], [-6.14, 5.35, 34.37], [-4.69, 2.58, 33.04], [-4.69, 4.79, 32.75], [-6.14, 3.13, 32.36], [-6.15, 4.22, 30.96], [-4.72, 2.55, 30.81], [-4.7, 4.82, 30.46], [-7.59, 3.74, 40.97], [-7.59, 6.03, 40.51], [-0.35, 4.37, 40.51], [-0.35, 5.38, 39.0], [-7.59, 3.73, 38.63], [-7.59, 5.95, 38.33], [-0.35, 3.16, 37.01], [-0.35, 5.37, 36.69], [-7.59, 3.71, 36.35], [-7.59, 4.8, 35.04], [-0.35, 3.14, 34.73], [-0.35, 5.35, 34.37], [-7.59, 2.58, 33.05], [-7.59, 4.79, 32.75], [-0.35, 3.14, 32.36], [-0.35, 4.19, 30.94], [-7.58, 2.53, 30.82], [-7.59, 4.84, 30.45]], "largest_force_eV_per_A": 0.062}, "notes_on_the_results": {"warnings": ["Li₃As's bare levels, and so the dipole, are those of its partly filled plane, and may be far from a real surface's. So may the line-up, where the crystals hardly bond.", "The Fermi level has reached r²SCAN's own conduction band, whose carriers hold it back, so the barriers are less sure. The edges are read just behind the relaxed atoms.", "A negative barrier's size isn't reliable, since the edges were corrected after the charge had settled, and the k-mesh misses the band's extremum. It means that there is little or no barrier, and that the other is about the gap.", "The joined cell has rearranged, moving an atom of Li in Li₃As by 2.3 Å, and another search could end elsewhere."]}, "run_times": ["structure search with the learned potential PET-MAD and D3 (204 atoms): 353 s on 16 vCPUs (AMD EPYC).", "r²SCAN+rVV10 potentials and edges of a bulk crystal in our DFT code (8 atoms): 4 s on 16 vCPUs (AMD EPYC).", "HSE06 band edges of a bulk crystal in our DFT code (8 atoms): 6 s on 16 vCPUs (AMD EPYC).", "r²SCAN+rVV10 relaxation of a slab in our DFT code, 3 runs (96 to 204 atoms): 61 to 306 s each on 16 vCPUs (AMD EPYC).", "r²SCAN+rVV10 single point of a slab in our DFT code, 3 runs (96 to 204 atoms): 49 to 403 s each on 16 vCPUs (AMD EPYC)."]}